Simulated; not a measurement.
{"property": "nucleation of a metal on a surface: a small cluster, flat against heaped", "metal": "In", "atoms": 3, "substrate": "bare TiN(111), ending in Ti", "series": ["In clusters on bare TiN(111), ending in Ti, by the number of atoms", "Clusters of 3 atoms on bare TiN(111), ending in Ti, by the metal", "Clusters of 3 In atoms, by the substrate"], "slab": "The slab was cut from the bulk crystal, with 7 atomic layers, of which 4 are Ti. The lowest 3 are held at the bulk's places. A held layer of O covers its back. Its cell has 96 atoms. This slab's lowest state is magnetic in r²SCAN+rVV10, and more weakly so in RPBE, which wasn't checked against a measurement.", "method": "Plane-wave PAW DFT, with a dipole correction, a 3×3 k-mesh and 0.15 eV of Gaussian smearing, from which the energies are extrapolated to none. PBEsol (cutoff 510 eV) chose the structures. r²SCAN+rVV10 (570 eV) and RPBE (510 eV) relaxed those again wherever they give a value, with no wider search. All are on r²SCAN+rVV10's lattice. In the DFT code each final energy had a search for lower electronic states with collinear spins, which doesn't try every magnetic order. There is no spin–orbit, zero-point or thermal term, and no vibrations were calculated. The free atom is in each method's lowest state, which needn't be the real atom's.", "search": "The learned potentials PET-MAD-S v1.6.0 and PET-OMat-S v1.0.0 (with D3) and a third one relaxed 370 random, grown and altered starts, and any that split or came within 4.3 Å of its periodic image was dropped. PBEsol at 450 eV on a 2×2 k-mesh shifted off Γ began to relax 13 of their low structures, and went on with 8, of which 4 had the full settings. A potential also chose some of the relaxations' steps, but every structure here ends on DFT's own forces (at most 0.06 eV/Å, or 0.08 in the other relaxed methods).", "definitions": "A cluster is heaped if an atom sits on top of others, or stands over 1.2 Å above one and clearly further from the slab, so an upright one counts. Any other is called flat, and can be tilted, puckered or even three-dimensional. Either may be a saddle. One under which a bond of the slab has parted counts apart, as reacted. Reactions, alloying and defects weren't searched for. But for their difference, the energies are of the lower of flat and heaped, and a positive binding is a gain.", "known_errors": "This method missed our own marks against measurements. In r²SCAN+rVV10, dimers' binding on metals had a median error of 47% (0.09 eV; always guessing the measured median gives 34%), too strong in 6 of 14, with the right sign in 10 of 11 changes over 0.1 eV. Lone atoms' binding, nearly all on metals, had a median error of 26% (0.53 eV; always guessing the measured median gives 15%), too strong in 21 of 26, with the right sign in 48 of 62 changes over 0.1 eV. Whether the flat cluster of six is the lower gave the observed wetting in 50 of 59 pairs, and wrongly said 'wets' in 9 and 'does not wet' in 0, while guessing that metals alone are wetted gets 50. No nitride, silica or passivated face was among these. A search of twice the effort from another seed, on 25 random pairs of this sort, ended over 0.1 eV lower for 8 of 129 structures and as much higher for 1 (by at most 1.2 eV, or 11% of that one's binding against free atoms). It found 6 forms that the first hadn't, and missed 3. With a denser mesh (and a metal one layer thicker) or a wider sheet, the binding per atom of 12 clusters of four against free atoms moved by at most 0.09 eV (2%). Heaped less flat moved by at most 0.11 eV (10% of its mean size), but for one case whose new search missed the lowest heap, by 2.0 eV.", "doubts": ["Some of these results are doubtful; see the notes after them."], "energies_eV": {"binding per atom, against lone adatoms": {"PBEsol": 0.27, "r²SCAN+rVV10": 0.2, "RPBE": 0.15}, "binding of the last atom, against a lone adatom": {"PBEsol": 0.5, "r²SCAN+rVV10": 0.41, "RPBE": 0.28}, "binding per atom, against free atoms": {"PBEsol": 3.54, "r²SCAN+rVV10": 3.47, "RPBE": 2.7}}, "agreement_on_the_sign": {"binding per atom, against lone adatoms": "all 3 methods agree"}, "forms_not_found": {"heaped": "Of the heaped structures that PBEsol followed, 5 became flat."}, "structures_in_PBEsol": {"surface_cell_ang": [[10.35, 0.0], [-5.17, 8.96]], "flat": {"shape": "planar", "raised_atoms": 0, "distances_between_neighbours_ang": [3.03, 3.04, 3.04], "each_atom's_nearest_in_the_slab_ang": ["Ti 2.86, Ti 2.91, Ti 2.91", "Ti 2.87, Ti 2.90, Ti 2.91", "Ti 2.87, Ti 2.90, Ti 2.90"], "heights_over_the_clean_slab's_highest_atom_but_H_ang": [2.3, 2.3, 2.3], "largest_move_of_a_slab_atom_but_H_ang": 0.03, "bader_charge_e": -1.29, "atoms'_Hirshfeld_moments_muB": [0.0, 0.0, 0.0], "moment_of_the_cell_muB": 2.7, "work_function_eV": 4.38, "binding_within_the_cluster_lifted_off_and_frozen_eV": 3.26, "binding_of_that_frozen_cluster_to_the_slab_eV": 7.36, "distance_to_its_periodic_image_ang": 7.9, "atoms_from_its_middle_ang": ["In 0.88 1.52 0.00", "In -1.75 0.00 0.00", "In 0.87 -1.52 0.00"], "nearest_slab_atoms_ang": ["Ti 1.72 2.99 -2.31", "Ti -3.46 -0.01 -2.31", "Ti 1.72 -3.00 -2.31", "Ti 1.73 -0.01 -2.32", "Ti -0.87 1.49 -2.32", "Ti -0.87 -1.51 -2.32"]}}, "lone_adatom": {"binding_against_the_free_atom_eV": {"PBEsol": 3.28, "r²SCAN+rVV10": 3.27, "RPBE": 2.55}, "in_PBEsol": {"each_atom's_nearest_in_the_slab_ang": ["Ti 2.82, Ti 2.83, Ti 2.83"], "heights_over_the_clean_slab's_highest_atom_but_H_ang": [2.22], "largest_move_of_a_slab_atom_but_H_ang": 0.03, "bader_charge_e": -0.44, "atoms'_Hirshfeld_moments_muB": [0.0], "moment_of_the_cell_muB": 5.5, "work_function_eV": 4.44}}, "free_atom's_unpaired_electrons": {"PBEsol": 1.0, "r²SCAN+rVV10": 1.0, "RPBE": 1.0}, "clean_slab_in_PBEsol": {"work_function_eV": 4.6}, "other_runs": "Those of the lone adatom, the clean slab and the other references are in this pair's record of two atoms, and each smaller cluster's in its own.", "notes_on_the_results": {"doubts": ["The program questioned the state or energy of the lone adatom in RPBE (unconfirmed_state) and the flat cluster of 2 in r²SCAN+rVV10 (unconfirmed_state).", "The clean slab is magnetic in PBEsol, r²SCAN+rVV10 and RPBE, which may be an artefact, and the energies there include whatever of that magnetism the metal quenches."]}, "run_times": ["relaxations with a learned potential, and not DFT, 3 runs (99 atoms): 1 to 14 s each on one shared H100.", "search for a cluster's structures on the learned potential PET-MAD-S v1.6.0 (99 atoms): 293 s on 8 vCPUs (Intel Xeon).", "search for a cluster's structures on the learned potential PET-OMat-S v1.0.0 (99 atoms): 392 s on 8 vCPUs (Intel Xeon).", "PBEsol points of a first look at a cluster, in the DFT code, 4 runs (99 atoms): 113 to 200 s each on 16 vCPUs (AMD EPYC, Intel Xeon).", "PBEsol points of a first look at a cluster (first steps chosen on PET-OMat-S v1.0.0, corrected to them), in the DFT code, 3 runs (99 atoms): 193 to 345 s each on 16 vCPUs (AMD EPYC, Intel Xeon, Intel Xeon 6975P-C).", "PBEsol points of a first look at a cluster (first steps chosen on PET-MAD-S v1.6.0, corrected to them), in the DFT code, 6 runs (99 atoms): 119 to 226 s each on 16 vCPUs (AMD EPYC, AMD EPYC 9755, Intel Xeon).", "PBEsol points that relax a cluster (first steps chosen on PET-OMat-S v1.0.0, corrected to them), in the DFT code (99 atoms): 225 s on 16 vCPUs (Intel Xeon).", "PBEsol points that relax a cluster, in the DFT code, 2 runs (99 atoms): 94 to 167 s each on 16 vCPUs (AMD EPYC, AMD EPYC 9755).", "PBEsol points that relax a cluster (first steps chosen on PET-MAD-S v1.6.0, corrected to them), in the DFT code, 3 runs (99 atoms): 142 to 2,582 s each on 16 vCPUs (AMD EPYC, Intel Xeon).", "PBEsol points that relax a cluster, with the search for lower states (first steps chosen on PET-MAD-S v1.6.0, corrected to them), in the DFT code, 2 runs (99 atoms): 650 to 1,552 s each on 32 vCPUs (Intel Xeon).", "PBEsol points that relax a cluster, with the search for lower states, in the DFT code, 2 runs (99 atoms): 489 to 2,531 s each on 32 vCPUs (AMD EPYC 9755, Intel Xeon).", "r²SCAN+rVV10 points that relax a cluster, with the search for lower states (first steps chosen on PET-MAD-S v1.6.0, corrected to them), in the DFT code (99 atoms): 1,812 s on 32 vCPUs (AMD EPYC 9755).", "RPBE points that relax a cluster, with the search for lower states (first steps chosen on PET-MAD-S v1.6.0, corrected to them), in the DFT code (99 atoms): 509 s on 32 vCPUs (Intel Xeon).", "PBEsol single points of a cluster lifted off its slab, with the search for lower states, in the DFT code (3 atoms): 210 s on 8 vCPUs (AMD EPYC 9755)."]}